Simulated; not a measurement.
{"formula": "Ca2Ag3GaGe4", "space_group": "P-4m2", "property": "plasma frequency and Fermi velocity", "method": {"name": "r²SCAN", "program": "The DFT code and BoltzTraP2 26.3.1", "known_error": "In our tests on 28 metals, its plasma frequencies missed the measured ones by 13% in the median and were mostly too high, most of all in the magnets Fe and FeSn, at 1.7 and 2.6 times the measured."}, "notes": ["BoltzTraP2 interpolated the bands from 1632 irreducible k-points. The sums over the Fermi surface are at 300 K, without spin–orbit coupling. The plasma frequency is Drude's, unscreened. All electrons are taken to have one mean free path λ, which isn't calculated. Correlations that make electrons heavier are left out."], "structure": {"cell": {"a": 4.206, "c": 11.532}, "sites": [["Ca", "2g", 0, 0.5, 0.2474], ["Ag", "1a", 0, 0, 0], ["Ag", "2g", 0, 0.5, 0.6438], ["Ga", "1b", 0.5, 0.5, 0], ["Ge", "1c", 0.5, 0.5, 0.5], ["Ge", "1d", 0, 0, 0.5], ["Ge", "2g", 0, 0.5, 0.862]], "relaxed_in": "r²SCAN", "starting_structure": "a guess, made by putting other elements into a known structure and scaling its cell"}, "values": {"plasma_frequency_eV": 4.58, "rms_fermi_velocity_1e5_m_per_s": 8.07, "resistivity_times_mean_free_path_1e-16_ohm_m2": 20.1, "lowest_plasma_frequency_eV": 1.73, "highest_plasma_frequency_eV": 5.48, "resistivity_times_mean_free_path_along_best_axis_1e-16_ohm_m2": 14.3, "resistivity_times_mean_free_path_along_worst_axis_1e-16_ohm_m2": 106}, "ground_state": {"method": "r²SCAN", "program": "dft", "energy_above_hull_meV_per_atom": 82, "magnetic_order": "none"}, "notes_on_the_results": {"notes": ["The plasma frequency is 5.48 eV in the ab plane and 1.73 along c, with a root mean square of 4.58. On their own k-mesh, these sums have 0.25 states per eV and atom at the Fermi level.", "The resistivity times λ is 14.3 × 10⁻¹⁶ Ω m² in the ab plane and 106 along c, with a harmonic mean of 20.1."]}, "run_times": {"this_property": ["r²SCAN single point with band energies (10 atoms, 256 k-points, bands at 50 k-points): 27 s on 4 vCPUs (AMD EPYC).", "r²SCAN single point with band energies, 9 runs (10 atoms, 256 k-points): from 15 s (bands at 105 k-points) to 42 s (bands at 816 k-points) on 16 vCPUs (AMD EPYC), summing to 4.4 min.", "BoltzTraP2, band interpolation and Boltzmann transport, 5 runs (10 atoms, 4 bands): from 5 s (50 irreducible k-points) to 19 s (1,632 irreducible k-points) on 4 vCPUs (Intel Xeon), summing to 42 s.", "Together these used 75 vCPU-minutes."]}}